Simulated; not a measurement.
{"formula": "La11Ni4Si6", "space_group": "C2/m", "property": "plasma frequency and Fermi velocity", "method": {"name": "r²SCAN", "program": "The DFT code and BoltzTraP2 26.3.1", "known_error": "In our tests on 28 metals, its plasma frequencies missed the measured ones by 13% in the median and were mostly too high, most of all in the magnets Fe and FeSn, at 1.7 and 2.6 times the measured."}, "notes": ["BoltzTraP2 interpolated the bands from 2169 irreducible k-points. The sums over the Fermi surface are at 300 K, without spin–orbit coupling. The plasma frequency is Drude's, unscreened. All electrons are taken to have one mean free path λ, which isn't calculated. Correlations that make electrons heavier are left out."], "structure": {"cell": {"a": 18.513, "b": 4.349, "c": 14.074, "beta": 105.57}, "sites": [["La", "2a", 0, 0, 0], ["La", "4i", 0.0956, 0, 0.2852], ["La", "4i", 0.1438, 0, 0.8519], ["La", "4i", 0.2152, 0, 0.6003], ["La", "4i", 0.3378, 0, 0.9075], ["La", "4i", 0.4532, 0, 0.3759], ["Ni", "4i", 0.0623, 0, 0.4752], ["Ni", "4i", 0.2472, 0, 0.0535], ["Si", "4i", 0.2609, 0, 0.2307], ["Si", "4i", 0.3738, 0, 0.547], ["Si", "4i", 0.4873, 0, 0.1524]], "relaxed_in": "r²SCAN", "starting_structure": "a guess, made by putting other elements into another crystal's structure, and relaxing or resizing it with learned potentials"}, "values": {"plasma_frequency_eV": 1.26, "rms_fermi_velocity_1e5_m_per_s": 1.64, "resistivity_times_mean_free_path_1e-16_ohm_m2": 57.1, "lowest_plasma_frequency_eV": 0.81, "highest_plasma_frequency_eV": 1.61, "resistivity_times_mean_free_path_along_best_axis_1e-16_ohm_m2": 40.0, "resistivity_times_mean_free_path_along_worst_axis_1e-16_ohm_m2": 108}, "ground_state": {"method": "r²SCAN", "program": "dft", "energy_above_hull_meV_per_atom": 0, "magnetic_order": "none"}, "notes_on_the_results": {"notes": ["The plasma frequency is 1.61 eV along b, 1.22 at 2° from a and 0.81 at 2° from the normal to the ab plane, with a root mean square of 1.26. On their own k-mesh, these sums have 0.59 states per eV and atom at the Fermi level.", "The resistivity times λ is 40.0 × 10⁻¹⁶ Ω m² along b, 54.7 at 6° from a and 108 at 6° from the normal to the ab plane, with a harmonic mean of 57.1."]}, "run_times": {"this_property": ["r²SCAN single point with band energies, 11 runs (21 atoms, 96 k-points): from 31 s (bands at 43 k-points) to 2.4 min (bands at 723 k-points) on 16 vCPUs (AMD EPYC), summing to 20 min.", "BoltzTraP2, band interpolation and Boltzmann transport, 5 runs (21 atoms, 11 bands): from 2 s (314 irreducible k-points) to 20 s (2,169 irreducible k-points) on 4 vCPUs (AMD EPYC), summing to 32 s.", "Together these used 5.4 vCPU-hours."]}}